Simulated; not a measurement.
{"reaction": "WOCl4 + BH3 → WH(O)Cl3 + BH2Cl", "what": "Exchange of ligands in the gas: Cl on W changes places with H on the B of BH3.", "about": "One reaction of two uncharged molecules in the gas. The first is a precursor for atomic layer or chemical vapour deposition, a fragment of one or the product of its earlier exchanges, and the other a co-reactant, etchant, by-product or radical that it may meet. Such reactions run where doses overlap, and are only analogues of those on a surface. The reaction was listed by rule, so the same pair may react faster in another way, and its molecules may never have been made. Each is taken as a monomer, though some, such as BH3 and many of Al's, dimerise. Formulas show which atoms are joined, and no multiple bonds.", "method": {"program": "PySCF 2.15.1, in Gaussian basis sets with density fitting. Elements beyond Kr have scalar-relativistic core potentials, and lighter ones no relativity.", "search": "The learned potential OrbMol-v2 searched each molecule's shapes, conformers and spins. It sought the path from random guesses with the bonds half made, and by drawing the free molecules together, and followed each saddle down on both sides. Isomers of one complex are taken to interconvert freely.", "structures": "The lowest few forms of each molecule and the lowest path's saddles were relaxed in ωB97X-D3(BJ), in def2-TZVP with def2-SVP on C and H. So were that path's intermediates, and the reactants' complex and the deepest one where the potential binds them by over 34 kJ/mol, in one whole spin. That functional also gave the harmonic vibrations (by finite differences), the dipoles, the Mayer bond orders and the Hirshfeld charges, whose free atoms are spherical, spin-restricted Hartree–Fock ones.", "energies": "Single points on those structures in def2-TZVPD, with no counterpoise correction. ωB97M-V is the main method, and each molecule has the spin that is lowest in it. Open shells are unrestricted, and so is a singlet saddle, pair's complex or molecule with a partly filled d shell, where ωB97X-D3(BJ) finds that lower. Those states were tested for stability only in that functional, from which the others start. The d⁰ molecules of Cr, Ru and Os were tested too, unless a doubt says otherwise, but are taken as open shells only where all four functionals prefer that by 8 kJ/mol or more, since exact exchange favours it. Other singlet molecules are restricted and untested. r²SCAN has no exact exchange, and usually puts barriers too low. Spin–orbit coupling is left out, but for the levels of free O, OH and halogen atoms, which are from separate first-order PBE0 runs in our DFT code.", "CCSD(T)": "On restricted Hartree–Fock orbitals with a frozen core, in def2-TZVPP, plus MP2's change on going to def2-QZVPP. It isn't extrapolated to a complete basis. Transition metals' outer s and p shells, and the d shells of Ga to Br and In to I, are correlated in these valence bases with no counterpoise correction, which overbinds their saddles and complexes (by up to 26 kJ/mol, or 39%, in a few tests in MP2).", "thermal_terms": "Ideal gases at 1 bar, of rigid rotors with unscaled harmonic vibrations, each in one conformer. The entropy of modes under about 100 cm⁻¹ is damped by Grimme's formula. All the methods share these terms.", "rates": "Transition-state theory from the free reactants over each saddle, with Eckart's tunnelling. That is in series with their meeting, as hard spheres 5 Å across, and with the products' parting, by detailed balance with such a meeting (or for a single product, with its falling apart at kT/h). They're forward rates, in the limit of high pressure, with any complex in a steady state. An error of 10 kJ/mol changes one eightfold at 300 °C. The shared entropies' error can be tenfold too, and isn't in the spread."}, "known_errors": ["Against measurements on small molecules, ωB97M-V missed three of our five marks. Its reaction enthalpies are off by 7 kJ/mol on average (8%) in 27 cases with no transition metal, which passed, and by 20 (24%) in 14 with one, which missed. Its 16 rates of abstraction are off threefold on average, which passed. Its 12 other rates are off twentyfold, and their changes between like cases by 106%, which missed. The worst are its only two of transition metals: Ti(NMe2)4 with NH3 is ten million times too slow, for no known reason, and Fe(CO)4 with H2, which changes spin, 20,000 times too fast. Its 20 activation energies are off by 7 kJ/mol (42%), which missed. In that order CCSD(T), which lacks that Ti case, is off by 6%, 16%, elevenfold, eightfold and 21%. Four more cases have no calculated rate. Nearly all the rates are of silanes and germanes, and none is of Mo, W, Ru, Rh or Ir, nor of an exchange between centres, a silylation, an addition to an oxo or a transfer of O.", "In 47 random cases with a rate, most of them small, a separate search from other random starts gave one over ten times higher in 1 (2%), by 300,000 times, and over ten times lower in 2.", "DFT refines only the potential's lowest saddle for a stage, unless that fails. "], "molecules": {"WOCl4": {"spin": "singlet", "reacting_bonds": ["W–Cl 2.28 Å, order 1.10"], "charges_e": ["W +0.69"], "dipole_D": 0.46, "symmetry_number": 4}, "BH3": {"spin": "singlet", "reacting_bonds": ["B–H 1.20 Å, order 0.98"], "charges_e": ["B +0.18"], "dipole_D": 0.0, "symmetry_number": 6}, "WH(O)Cl3": {"spin": "singlet", "reacting_bonds": ["W–H 1.69 Å, order 0.91"], "charges_e": ["W +0.64"], "dipole_D": 0.66, "symmetry_number": 1}, "BH2Cl": {"spin": "singlet", "reacting_bonds": ["B–Cl 1.74 Å, order 1.32"], "charges_e": ["B +0.17"], "dipole_D": 0.64, "symmetry_number": 2}}, "reaction_enthalpy_at_298_K_kJ_mol": {"ωB97M-V": -28.4, "PW6B95-D3(BJ)": -21.5, "PBE0-D3(BJ)": -24.5, "r²SCAN-D4": -15.9, "CCSD(T)": -22.2, "range": "12.5 kJ/mol, 56% of their mean size", "signs": "agree"}, "of_which_zero_point_kJ_mol": 4.3, "reaction_entropy_at_298_K_J_mol_K": 32.4, "ωB97M-V_reaction_free_energy_at_1_bar_kJ_mol": {"100 °C": -40.6, "200 °C": -43.9, "300 °C": -47.0, "400 °C": -50.2}, "paths": [{"whole_spin": "singlet", "tries": 192, "path": "The lowest that one search found. A lower one may exist.", "another_search": "Those tries were in two searches, and the other's path is 0.3 powers of ten slower at 300 °C in ωB97M-V.", "stages": [{"no_barrier": "On the potential the free reactants can fall together into an intermediate with both the old and the new bonds with no barrier. ωB97X-D3(BJ) single points at 16 places on that approach, from +1 to -68 kJ/mol over those molecules in their lowest spins, show none over 4 kJ/mol, though one between two of them wouldn't show, and that functional and basis tend to bind more than ωB97M-V does."}, {"no_barrier": "On the potential the free products can fall together into an intermediate with both the old and the new bonds with no barrier. ωB97X-D3(BJ) single points at 22 places on that approach, from +1 to -65 kJ/mol over those molecules in their lowest spins, show none over 4 kJ/mol, though one between two of them wouldn't show, and that functional and basis tend to bind more than ωB97M-V does."}], "lowest_complexes_found": [{"what": "an intermediate with both the old and the new bonds", "enthalpy_over_the_free_reactants_at_298_K_kJ_mol": {"ωB97M-V": -60.5, "PW6B95-D3(BJ)": -68.7, "PBE0-D3(BJ)": -71.9, "r²SCAN-D4": -64.6, "range": "11.4 kJ/mol, 17% of their mean size", "signs": "agree"}, "entropy_at_298_K_J_mol_K": -147.7, "parting": ["W–Cl 2.62 Å, order 0.40", "B–H 1.35 Å, order 0.44"], "forming": ["W–H 1.85 Å, order 0.47", "B–Cl 1.89 Å, order 0.87"], "other_bonds_between_the_two": ["W–B 2.70 Å, order 0.20"], "charge_on_the_first_reactants_atoms_e": 0.16}, {"what": "the reactants' complex", "enthalpy_over_the_free_reactants_at_298_K_kJ_mol": {"ωB97M-V": -42.5, "PW6B95-D3(BJ)": -60.3, "PBE0-D3(BJ)": -63.6, "r²SCAN-D4": -66.5, "range": "24.0 kJ/mol, 41% of their mean size", "signs": "agree"}, "entropy_at_298_K_J_mol_K": -151.0, "parting": ["W–Cl 2.27 Å, order 1.19", "B–H 1.34 Å, order 0.48"], "forming": ["W–H 1.90 Å, order 0.45", "B–Cl 3.28 Å, order 0.00"], "other_bonds_between_the_two": ["W–B 2.44 Å, order 0.29", "O–B 1.52 Å, order 0.66"], "charge_on_the_first_reactants_atoms_e": 0.12}]}], "rates": {"no_saddle": "The methods enter only by the reaction's free energy, so their agreement says nothing of the rate's error.", "°C": [100, 200, 300, 400], "log10_rate_constant_cm3_per_molecule_and_s": {"hard spheres": [-9.2, -9.2, -9.1, -9.1]}, "ωB97M-V_log10_chance_per_collision": [0.0, 0.0, 0.0, 0.0], "ωB97M-V_limited_at_300_°C_by": "the reactants' meeting, so this is only a ceiling, and the need to line up can make the real rate far lower"}, "run_times": ["search over shapes, conformers and spins, with the learned potential OrbMol-v2, 4 runs (4 to 6 atoms): 12 to 22 s each on 4 vCPUs (AMD EPYC).", "ωB97X-D3(BJ) relaxations and vibrations, and single points in four functionals, in PySCF, 2 runs (6 atoms): 228 to 356 s each on 8 vCPUs (AMD EPYC).", "ωB97X-D3(BJ) relaxations and vibrations, and single points in four functionals, in PySCF, 2 runs (4 atoms): 14 to 18 s each on 4 vCPUs (AMD EPYC).", "search for a reaction's path, with the learned potential OrbMol-v2, 2 runs (10 atoms): 176 to 359 s each on 16 vCPUs (AMD EPYC).", "ωB97X-D3(BJ) single points along a path, in PySCF, 3 runs (10 atoms): 271 to 387 s each on 8 vCPUs (AMD EPYC).", "ωB97X-D3(BJ) saddle search and vibrations, and single points in four functionals, in PySCF (10 atoms): 2,074 s on 8 vCPUs (AMD EPYC).", "ωB97X-D3(BJ) relaxation of a complex, its vibrations, and single points in four functionals, in PySCF, 4 runs (10 atoms): 849 to 922 s each on 8 vCPUs (AMD EPYC).", "CCSD(T) in a triple-zeta basis, and MP2 in that and a quadruple-zeta one, in PySCF (10 atoms): 1,803 s on 16 vCPUs (AMD EPYC).", "CCSD(T) in a triple-zeta basis, and MP2 in that and a quadruple-zeta one, in PySCF, 2 runs (6 atoms): 477 to 892 s each on 8 vCPUs (AMD EPYC).", "CCSD(T) in a triple-zeta basis, and MP2 in that and a quadruple-zeta one, in PySCF, 2 runs (4 atoms): 5 to 42 s each on 4 vCPUs (AMD EPYC)."]}